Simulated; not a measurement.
{"formula": "BaWO3(SeO3)", "space_group": "P2_1/c", "property": "orbital make-up of the electronic states", "method": {"name": "r²SCAN, with Löwdin's projections of the states", "program": "our DFT code", "known_error": "In our tests on 61 crystals, our DFT code and VASP agreed within 0.05 eV on a centre and 1 point on a share nine times in ten, but another choice of orbitals often changes a share by 10 to 60% of itself, and typically moves a centre by 0.1 eV, or by 0.3 for an early metal's d and 0.7 for a metal's p."}, "notes": ["Our DFT code projects the states on free atoms' orbitals, made orthogonal by Löwdin's method, and our own script averages over energy, so counts and shares are approximate.", "A shell's centre is the mean energy of the middle 80% of its filled states, over all its element's atoms, and its marks are the means around their 10% and 90% points. Its count includes its share of the bonds, so a formally empty shell has one too.", "What a shell has below the lowest energy that is counted, as in the 2s bands of N, O and F, is left out, so its count can be short.", "Energies are from the valence-band top, and states are counted down to −12 eV, or −17 for Ba 5p. A shell may have gaps between its marks, so its centre is a mean and needn't be a level. Weight in a distant band can pull a mark far out, and the centre too.", "The shares of the highest filled and the lowest empty state are means over any states that are degenerate with them. Those within 0.3 eV can differ, since a flatter band nearby can outweigh that state.", "The rest of the states lies in shells that aren't named, such as most elements' outer s, or in no orbital, as between the atoms. Most metals' empty p shells aren't projected on, so their neighbours' counts and shares take in part of that weight.", "The empty d shell of Ba is projected on for the shares, and not for the counts.", "The d shell of Ba is wide enough to take in part of the neighbours' states, so its weight in the filled states can be too high.", "These states are calculated without spin–orbit coupling, which would split Ba 5p, Se 4p and W 5d.", "The remaining notes are on the crystal's structure and ground state.", "In a wide-gap oxide of Ti, V, Nb, Ta, Mo or W, the gap in r²SCAN is typically 0 to 15% below the measured edge of absorption, by our tests."], "values": {"filled_shells": {"Ba 5p": {"electrons_per_atom": 5.9, "centre_eV": -10.26, "lower_mark_eV": -10.5, "upper_mark_eV": -9.5}, "W 5d": {"electrons_per_atom": 3.2, "centre_eV": -3.7, "lower_mark_eV": -5.7, "upper_mark_eV": -2.4}, "Se 4p": {"electrons_per_atom": 2.1, "centre_eV": -4.74, "lower_mark_eV": -6.4, "upper_mark_eV": -1.0}, "O 2p": {"electrons_per_atom": 4.9, "centre_eV": -2.29, "lower_mark_eV": -5.4, "upper_mark_eV": -0.5}}, "shares_within_0.3_eV_of_the_valence_band_top_percent": {"O 2p": 85, "Se 4p": 6, "W 5d": 1, "Ba 5d": 1, "the rest": 7}, "shares_within_0.3_eV_of_the_conduction_band_bottom_percent": {"W 5d": 49, "O 2p": 24, "Se 4p": 14, "Ba 5d": 3, "the rest": 9}, "shares_of_the_highest_filled_state_percent": {"O 2p": 85, "Se 4p": 6, "W 5d": 1, "Ba 5d": 1, "the rest": 7}, "shares_of_the_lowest_empty_state_percent": {"W 5d": 46, "O 2p": 24, "Se 4p": 18, "Ba 5d": 2, "the rest": 10}}, "structure": {"cell": {"a": 6.302, "b": 10.174, "c": 8.399, "beta": 94.8}, "sites": [["Ba", "4e", 0.2462, 0.1908, 0.0115], ["W", "4e", 0.2671, 0.5806, 0.2309], ["Se", "4e", 0.2096, 0.601, 0.8228], ["O", "4e", 0.0615, 0.0207, 0.2285], ["O", "4e", 0.0851, 0.7375, 0.7388], ["O", "4e", 0.1077, 0.6138, 0.0034], ["O", "4e", 0.3089, 0.089, 0.6976], ["O", "4e", 0.3137, 0.5889, 0.4423], ["O", "4e", 0.4939, 0.153, 0.3251]], "relaxed_in": "r²SCAN", "starting_structure": "a guess, made by putting other elements into another crystal's structure, and relaxing or resizing it with learned potentials"}, "ground_state": {"method": "r²SCAN", "program": "our DFT code", "energy_above_hull_meV_per_atom": 0, "magnetic_order": "none"}, "notes_on_the_results": {"notes": ["The highest energy at which Ba 5p holds most of the states is −10.03 eV, and the next band begins 3.55 eV above that."]}, "run_times": {"this_property": ["Our DFT code, r²SCAN single point with density of states, 2 runs (36 atoms, 36 k-points, 378-point k-mesh for the density of states): 92 s to 2.0 min each on 16 vCPUs (AMD EPYC).", "Of these, the runs added for the analysis of the shells (methods run: r²SCAN) used 25 vCPU-minutes.", "Of these, the runs added for the analysis of the band edges (methods run: r²SCAN) used 32 vCPU-minutes.", "A calculation may also rest on runs that weren't added for it."]}}